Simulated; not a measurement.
{"series": "Vacancies, alone or with a guest, diffusing along the coincidence interface of Si-terminated NiSi2(111) with N-terminated TiN(111)", "what_changes": "the moving element", "about": "These values are gathered from the members' own records, and the series may have further members that aren't given here. A pair of members is compared in the methods that have both. The methods disagree on it if two put it in opposite orders, each by more than any stated margin, and it's otherwise too close to tell if one is within that margin. Signs are counted likewise. A percentage is null where the mean size is within the margin. Agreement between methods doesn't show that they're right.", "quantities": [{"quantity": "migration barrier in the easiest direction, in eV", "methods_and_checks": ["r²SCAN forms and saddles in the DFT code, from a learned potential's search, with the other methods as single points on those structures, scaled to their own lattices. They're at 0 K, with one defect in a small periodic cell. Each migration barrier counts from the lowest state in its own cell, so an interface that binds the mover can have a higher one than the crystal and still carry more. A migration barrier leaves out the cost of forming the defect. Antisites weren't sought beside a guest, while one of the host's own defects stands for any small group that was found with that atom less or more. Guests weren't tried inside the liner or cap. This sort missed its lab check, of activation energies along wires' interfaces. Differences between liners or caps were off by 0.39 eV, or 128% of their measured size. Real liners and caps are often amorphous, and ours are crystals. The clean interface already has Si on a site of the crystal's Ni (1.7 Å from the plane) and Ni on a site of the crystal's Si (4.1 Å from the plane). Sites here are named by their atoms in the clean cell. So a guest or vacancy in such an atom's place is really on the other sublattice, and its binding includes that antisite's removal, while the other element in its place restores the crystal's order."], "members": [{"member": "the Si vacancy", "r²SCAN": 1.36, "PBEsol": 1.1, "RPBE": 1.19}, {"member": "S in place of Si, with one Si vacancy", "r²SCAN": 2.05, "PBEsol": 1.89, "RPBE": 1.6}, {"member": "the Ni vacancy", "note": "At the interface its lowest form is Si on Ni and an empty site of Si, which in r²SCAN is 0.58 eV under the lowest listed one with no antisite.", "r²SCAN": 2.55, "PBEsol": 2.31, "RPBE": 2.05}], "agreement": {"margin": 0.05, "all methods": {"on_each_member's_sign": {"agree": 3, "disagree": 0}, "on_each_pair's_order": {"agree": 3, "disagree": 0}}, "PBEsol against r²SCAN": {"on_each_member's_sign": {"agree": 3, "disagree": 0}, "on_each_pair's_order": {"agree": 3, "disagree": 0}, "mean_difference": -0.22, "mean_absolute_difference_as_percent_of_the_mean_size": 11.1, "mean_absolute_difference_in_changes_between_members_as_percent_of_their_mean_size": 8.4}, "RPBE against r²SCAN": {"on_each_member's_sign": {"agree": 3, "disagree": 0}, "on_each_pair's_order": {"agree": 3, "disagree": 0}, "mean_difference": -0.373, "mean_absolute_difference_as_percent_of_the_mean_size": 18.8, "mean_absolute_difference_in_changes_between_members_as_percent_of_their_mean_size": 27.7}}}, {"quantity": "segregation energy of the lowest state, in eV (negative where it's bound)", "methods_and_checks": ["r²SCAN forms and saddles in the DFT code, from a learned potential's search, with the other methods as single points on those structures, scaled to their own lattices. They're at 0 K, with one defect in a small periodic cell. Each migration barrier counts from the lowest state in its own cell, so an interface that binds the mover can have a higher one than the crystal and still carry more. A migration barrier leaves out the cost of forming the defect. Antisites weren't sought beside a guest, while one of the host's own defects stands for any small group that was found with that atom less or more. Guests weren't tried inside the liner or cap. This sort missed its lab check, of activation energies along wires' interfaces. Differences between liners or caps were off by 0.39 eV, or 128% of their measured size. Real liners and caps are often amorphous, and ours are crystals. The clean interface already has Si on a site of the crystal's Ni (1.7 Å from the plane) and Ni on a site of the crystal's Si (4.1 Å from the plane). Sites here are named by their atoms in the clean cell. So a guest or vacancy in such an atom's place is really on the other sublattice, and its binding includes that antisite's removal, while the other element in its place restores the crystal's order."], "members": [{"member": "the Si vacancy", "r²SCAN": 0.02, "PBEsol": -0.07, "RPBE": -0.22}, {"member": "S in place of Si, with one Si vacancy", "r²SCAN": -0.6, "PBEsol": -0.63, "RPBE": -0.63}, {"member": "the Ni vacancy", "note": "At the interface its lowest form is Si on Ni and an empty site of Si, which in r²SCAN is 0.58 eV under the lowest listed one with no antisite.", "r²SCAN": -1.88, "PBEsol": -1.68, "RPBE": -1.47}], "agreement": {"margin": 0.05, "all methods": {"on_each_member's_sign": {"agree": 2, "disagree": 0, "too_close_to_tell": 1}, "on_each_pair's_order": {"agree": 3, "disagree": 0}}, "PBEsol against r²SCAN": {"on_each_member's_sign": {"agree": 2, "disagree": 0, "too_close_to_tell": 1}, "on_each_pair's_order": {"agree": 3, "disagree": 0}, "mean_difference": 0.0267, "mean_absolute_difference_as_percent_of_the_mean_size": 12.8, "mean_absolute_difference_in_changes_between_members_as_percent_of_their_mean_size": 15.3}, "RPBE against r²SCAN": {"on_each_member's_sign": {"agree": 2, "disagree": 0, "too_close_to_tell": 1}, "on_each_pair's_order": {"agree": 3, "disagree": 0}, "mean_difference": 0.0467, "mean_absolute_difference_as_percent_of_the_mean_size": 27.2, "mean_absolute_difference_in_changes_between_members_as_percent_of_their_mean_size": 34.2}}}, {"quantity": "migration barrier in the easiest direction less the perfect crystal's, in eV", "methods_and_checks": ["r²SCAN forms and saddles in the DFT code, from a learned potential's search, with the other methods as single points on those structures, scaled to their own lattices. They're at 0 K, with one defect in a small periodic cell. Each migration barrier counts from the lowest state in its own cell, so an interface that binds the mover can have a higher one than the crystal and still carry more. A migration barrier leaves out the cost of forming the defect. Antisites weren't sought beside a guest, while one of the host's own defects stands for any small group that was found with that atom less or more. Guests weren't tried inside the liner or cap. This sort missed its lab check, of activation energies along wires' interfaces. Differences between liners or caps were off by 0.39 eV, or 128% of their measured size. Real liners and caps are often amorphous, and ours are crystals. The clean interface already has Si on a site of the crystal's Ni (1.7 Å from the plane) and Ni on a site of the crystal's Si (4.1 Å from the plane). Sites here are named by their atoms in the clean cell. So a guest or vacancy in such an atom's place is really on the other sublattice, and its binding includes that antisite's removal, while the other element in its place restores the crystal's order."], "members": [{"member": "the Si vacancy", "r²SCAN": -0.02, "PBEsol": -0.14, "RPBE": -0.01}, {"member": "S in place of Si, with one Si vacancy", "r²SCAN": 0.49, "PBEsol": 0.49, "RPBE": 0.24}, {"member": "the Ni vacancy", "note": "At the interface its lowest form is Si on Ni and an empty site of Si, which in r²SCAN is 0.58 eV under the lowest listed one with no antisite.", "r²SCAN": 0.33, "PBEsol": 0.17, "RPBE": 0.21}], "agreement": {"margin": 0.05, "all methods": {"on_each_member's_sign": {"agree": 2, "disagree": 0, "too_close_to_tell": 1}, "on_each_pair's_order": {"agree": 2, "disagree": 0, "too_close_to_tell": 1}}, "PBEsol against r²SCAN": {"on_each_member's_sign": {"agree": 2, "disagree": 0, "too_close_to_tell": 1}, "on_each_pair's_order": {"agree": 3, "disagree": 0}, "mean_difference": -0.0933, "mean_absolute_difference_as_percent_of_the_mean_size": 33.3, "mean_absolute_difference_in_changes_between_members_as_percent_of_their_mean_size": 31.4}, "RPBE against r²SCAN": {"on_each_member's_sign": {"agree": 2, "disagree": 0, "too_close_to_tell": 1}, "on_each_pair's_order": {"agree": 2, "disagree": 0, "too_close_to_tell": 1}, "mean_difference": -0.12, "mean_absolute_difference_as_percent_of_the_mean_size": 45.2, "mean_absolute_difference_in_changes_between_members_as_percent_of_their_mean_size": 51.0}}}, {"quantity": "activation energy of that mover's dilute flux in the easiest direction less the perfect crystal's, in eV (with the segregation energy counted)", "methods_and_checks": ["r²SCAN forms and saddles in the DFT code, from a learned potential's search, with the other methods as single points on those structures, scaled to their own lattices. They're at 0 K, with one defect in a small periodic cell. Each migration barrier counts from the lowest state in its own cell, so an interface that binds the mover can have a higher one than the crystal and still carry more. A migration barrier leaves out the cost of forming the defect. Antisites weren't sought beside a guest, while one of the host's own defects stands for any small group that was found with that atom less or more. Guests weren't tried inside the liner or cap. This sort missed its lab check, of activation energies along wires' interfaces. Differences between liners or caps were off by 0.39 eV, or 128% of their measured size. Real liners and caps are often amorphous, and ours are crystals. The clean interface already has Si on a site of the crystal's Ni (1.7 Å from the plane) and Ni on a site of the crystal's Si (4.1 Å from the plane). Sites here are named by their atoms in the clean cell. So a guest or vacancy in such an atom's place is really on the other sublattice, and its binding includes that antisite's removal, while the other element in its place restores the crystal's order."], "members": [{"member": "the Si vacancy", "r²SCAN": 0.0, "PBEsol": -0.21, "RPBE": -0.23}, {"member": "S in place of Si, with one Si vacancy", "r²SCAN": -0.11, "PBEsol": -0.14, "RPBE": -0.39}, {"member": "the Ni vacancy", "note": "At the interface its lowest form is Si on Ni and an empty site of Si, which in r²SCAN is 0.58 eV under the lowest listed one with no antisite.", "r²SCAN": -1.55, "PBEsol": -1.51, "RPBE": -1.26}], "agreement": {"margin": 0.05, "all methods": {"on_each_member's_sign": {"agree": 2, "disagree": 0, "too_close_to_tell": 1}, "on_each_pair's_order": {"agree": 2, "disagree": 1}}, "PBEsol against r²SCAN": {"on_each_member's_sign": {"agree": 2, "disagree": 0, "too_close_to_tell": 1}, "on_each_pair's_order": {"agree": 2, "disagree": 1}, "mean_difference": -0.0667, "mean_absolute_difference_as_percent_of_the_mean_size": 16.9, "mean_absolute_difference_in_changes_between_members_as_percent_of_their_mean_size": 16.1}, "RPBE against r²SCAN": {"on_each_member's_sign": {"agree": 2, "disagree": 0, "too_close_to_tell": 1}, "on_each_pair's_order": {"agree": 3, "disagree": 0}, "mean_difference": -0.0733, "mean_absolute_difference_as_percent_of_the_mean_size": 48.2, "mean_absolute_difference_in_changes_between_members_as_percent_of_their_mean_size": 36.8}}}]}